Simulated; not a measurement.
{"material": "amorphous Si₆₄Al₂₈Ti₈ oxynitride with 12% N", "family": "silicate, aluminate and oxynitride glasses", "design": {"Al": 28, "Mg": 0, "Sr": 0, "La": 0, "Y": 0, "Sc": 0, "Ta": 0, "Ti": 8, "nitrogen": 12}, "nominal_atomic_percent": {"Si": 23.23, "Al": 10.16, "Ti": 2.9, "O": 56.05, "N": 7.64}, "method": "One small cell of this glass, which a learned potential quenched from the melt. r²SCAN in the DFT code relaxed the atoms without spin, in a cell whose volume the potential had set, and HSE06 was run on the result. A gap lies between a cell's highest filled and lowest empty levels at Γ, so tail and defect states count. The formation energy is from the elements' crystals and O₂ and N₂ molecules, with no correction. The quench is many orders of magnitude faster than any real melt's, and the glass has no hydrogen or pores, so a deposited film may be denser or lighter. This composition may crystallise, unmix or lose nitrogen when it is really melted.", "check_against_measurements": "None of these values has been checked against measurements.", "atoms_in_the_cell": {"Al": 8, "N": 6, "O": 45, "Si": 18, "Ti": 3}, "shows_crystalline_order": false, "formation_energy_ev_per_atom": -2.709, "r2scan_gap_ev": 1.826, "hse06_gap_ev": 3.055, "relaxation": {"converged": true, "steps": 9, "energy_change_ev": -0.189, "largest_force_left_ev_per_angstrom": 0.033}, "structure_from_the_learned_potential": {"cubic_cell_side_angstrom": 10.25, "positions_angstrom": {"Al": [[7.781, 3.344, 5.931], [0.823, 3.786, 5.188], [3.88, 7.837, 8.934], [0.788, 4.331, 8.286], [3.381, 1.481, 2.032], [7.42, 6.078, 2.287], [6.472, 2.547, 8.996], [3.785, 3.346, 9.973]], "N": [[3.271, 10.101, 5.617], [4.443, 8.144, 4.597], [9.607, 3.233, 1.907], [6.244, 3.002, 4.929], [3.535, 4.39, 1.236], [4.793, 2.53, 2.604]], "O": [[10.078, 0.3, 8.958], [7.615, 2.51, 0.036], [7.414, 1.909, 2.647], [7.08, 4.426, 1.802], [10.215, 8.394, 0.158], [8.101, 4.985, 6.218], [0.764, 4.665, 3.728], [5.619, 0.537, 4.366], [9.144, 5.954, 2.307], [7.912, 9.523, 10.231], [10.227, 0.583, 6.421], [5.177, 3.652, 9.078], [2.166, 1.116, 7.744], [2.268, 4.283, 9.318], [9.837, 0.582, 1.277], [1.737, 1.956, 2.13], [3.822, 7.706, 7.219], [9.921, 5.403, 9.064], [7.894, 0.967, 5.379], [1.907, 7.504, 5.432], [0.815, 7.428, 7.735], [4.943, 5.163, 5.972], [4.259, 2.29, 6.335], [9.535, 7.041, 5.58], [0.977, 5.085, 6.526], [3.609, 10.183, 2.775], [0.182, 2.76, 8.013], [9.457, 2.939, 5.377], [5.116, 5.563, 3.117], [5.466, 9.789, 0.647], [3.073, 6.724, 9.986], [10.085, 1.042, 3.727], [1.101, 5.488, 1.219], [6.771, 7.181, 6.355], [5.922, 7.976, 9.062], [7.258, 6.509, 4.106], [5.549, 1.018, 8.671], [6.608, 9.605, 7.035], [3.582, 3.964, 4.251], [7.204, 2.464, 7.369], [3.529, 9.478, 9.267], [3.707, 1.575, 0.223], [6.802, 7.461, 1.351], [8.344, 7.777, 8.24], [1.843, 2.413, 5.507]], "Si": [[2.818, 1.389, 6.266], [9.464, 1.271, 5.177], [4.284, 4.174, 2.716], [9.512, 9.865, 0.058], [6.9, 8.167, 7.671], [4.558, 0.328, 9.757], [4.249, 9.826, 4.181], [7.905, 3.063, 1.524], [0.027, 4.827, 2.296], [4.71, 3.646, 5.418], [0.166, 1.733, 2.262], [3.248, 8.352, 5.879], [0.523, 1.209, 7.842], [0.75, 6.758, 6.27], [6.068, 1.986, 3.543], [6.586, 8.652, 0.318], [2.473, 5.393, 0.404], [8.043, 6.418, 5.564]], "Ti": [[6.308, 1.039, 6.415], [9.864, 7.181, 9.073], [5.346, 6.494, 4.713]]}}, "structure_relaxed_by_dft": {"cubic_cell_side_angstrom": 10.25, "positions_angstrom": {"Al": [[7.752, 3.401, 5.946], [0.794, 3.795, 5.204], [3.853, 7.853, 8.95], [0.781, 4.335, 8.331], [3.371, 1.483, 2.024], [7.455, 6.072, 2.276], [6.482, 2.514, 8.989], [3.842, 3.359, 9.962]], "N": [[3.243, 10.108, 5.59], [4.432, 8.144, 4.599], [9.602, 3.254, 1.902], [6.234, 2.988, 4.934], [3.591, 4.41, 1.218], [4.8, 2.52, 2.585]], "O": [[10.067, 0.29, 8.957], [7.607, 2.519, 0.042], [7.423, 1.911, 2.648], [7.078, 4.433, 1.818], [10.199, 8.377, 0.165], [8.105, 5.019, 6.279], [0.729, 4.683, 3.758], [5.615, 0.527, 4.341], [9.17, 5.988, 2.301], [7.908, 9.553, 10.241], [10.209, 0.598, 6.42], [5.21, 3.654, 9.025], [2.138, 1.119, 7.723], [2.289, 4.274, 9.328], [9.863, 0.58, 1.272], [1.741, 1.998, 2.12], [3.805, 7.729, 7.232], [9.946, 5.424, 9.13], [7.926, 0.86, 5.326], [1.909, 7.493, 5.424], [0.829, 7.447, 7.728], [4.932, 5.166, 5.932], [4.183, 2.325, 6.332], [9.542, 7.05, 5.577], [0.951, 5.083, 6.546], [3.588, 10.183, 2.774], [0.159, 2.772, 8.025], [9.397, 2.935, 5.373], [5.086, 5.566, 3.165], [5.465, 9.765, 0.689], [3.043, 6.728, 9.973], [10.119, 1.068, 3.718], [1.131, 5.462, 1.241], [6.777, 7.194, 6.359], [5.917, 7.992, 9.075], [7.266, 6.461, 4.123], [5.57, 0.991, 8.715], [6.605, 9.59, 7.045], [3.56, 3.935, 4.231], [7.232, 2.387, 7.331], [3.524, 9.493, 9.287], [3.738, 1.584, 0.23], [6.832, 7.452, 1.344], [8.346, 7.77, 8.247], [1.771, 2.389, 5.474]], "Si": [[2.778, 1.395, 6.246], [9.495, 1.286, 5.156], [4.277, 4.157, 2.715], [9.517, 9.854, 0.067], [6.892, 8.147, 7.699], [4.573, 0.316, 9.789], [4.238, 9.815, 4.166], [7.903, 3.076, 1.524], [0.031, 4.842, 2.301], [4.674, 3.634, 5.4], [0.172, 1.757, 2.239], [3.243, 8.356, 5.874], [0.5, 1.216, 7.845], [0.751, 6.755, 6.268], [6.071, 1.988, 3.519], [6.605, 8.665, 0.344], [2.489, 5.382, 0.409], [8.051, 6.43, 5.581]], "Ti": [[6.421, 0.98, 6.323], [9.882, 7.193, 9.065], [5.364, 6.49, 4.701]]}}, "run_times": ["a learned potential's quench at 7 K/ps in LAMMPS, 4 melts to a run, 4 runs (397 to 402 atoms): 3,703 to 4,072 s each on 4 vCPUs (AMD EPYC).", "a learned potential's quench of 6 small cells in LAMMPS (80 atoms): 193 s on 4 vCPUs (AMD EPYC).", "r²SCAN relaxation, 6 runs (77 to 80 atoms): 20 to 100 s each on 16 vCPUs (AMD EPYC, Intel Xeon).", "r²SCAN single point, 6 runs (77 to 80 atoms): 5 to 13 s each on 16 vCPUs (AMD EPYC, Intel Xeon).", "HSE06 single point, 6 runs (77 to 80 atoms): 12 to 29 s each on 16 vCPUs (AMD EPYC, Intel Xeon)."]}